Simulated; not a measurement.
{"property": "binding of a point defect to a dislocation", "host": "W", "host_structure": "bcc", "dislocation": "⟨100⟩ edge dislocation", "burgers_vector": "⟨100⟩, 3.15 Å long", "line": "⟨011⟩", "glide_plane": "{011}", "defect": "Nb in place of W", "series": ["Substitutes for W, and its vacancy, at the ⟨100⟩ edge dislocation in W, by defect", "Nb in place of W at the dislocations of W, by dislocation", "Substitutional Nb at the ⟨100⟩ edge dislocation in bcc elements, by host"], "definition": "The defect's energy in the perfect crystal less that at its best place found at the core, each over the same cell without it, so that a positive value means attraction. The defect is defined by the atoms added and removed, and may take any shape.", "cell": "A periodic cell of 588 atoms, 8.9 Å long along the line, has two straight dislocations of opposite sign. Each lies 20 Å from the nearest other, and the cell was strained to cancel its mean normal stresses across the line, which leaves shear stresses of up to 0.7 GPa. One dislocation takes the defect.", "method": "Plane-wave PAW DFT in our DFT code, at 0 K, with no vibrations or spin–orbit coupling. Every run has a cutoff of 330 eV (the middle of its fade, and below the program's default for many elements), with our DFT code's larger frozen core for W, and Gaussian smearing of 0.25 eV. PBEsol relaxed the structures, at its own lattice. The values in r²SCAN and RPBE are single points on those, scaled to each one's own volume. Each supercell's energy follows our DFT code's search for lower electronic states, magnetic ones included. The reference is a perfect supercell of 252 atoms with the same length along the line. Forces are under 0.02 eV/Å, with the atoms over 11 Å across the line from the defect held, on a 1×1×2 k-mesh that is shifted by a quarter step. Half-shifted meshes of 2×2×7 and 3×3×7 in the two cells, run from the same moments with no new search, change PBEsol's binding by +0.01 eV, which is added to each method's value. They also decide between places within 0.08 eV.", "search": "At the core the learned potential PET-MAD made 47 relaxations, from unlike sites and from random leaps. DFT relaxed 4 structures: the lowest of those and some sites picked for their strain or bonding. The perfect crystal was searched likewise, with 1 in DFT.", "known_errors": "This kind of calculation narrowly missed its check against measurements. r²SCAN gave 9 of 13 bindings within a factor of 1.5 (median error 18%), while H in Al, N in Fe, O in Ta and Ag in Al were 36 to 70% too weak. Differences between like cases had 13 of 16 signs right, but a median error of 53%, where 50% was allowed. That covers only the hosts Al, Fe, Ni, Cu, Ag, Ta and W. In a test with embedded-atom potentials, this cell bound a vacancy 3% more strongly in W and 0% more strongly in Fe than a cell over twice as wide. In 5 DFT repeats, a line at least half as long again changed the binding by 0.015 eV (3%) on average. In 11 random cases, a search twice as wide and from another seed changed none by over 0.03 eV (3%). On nine bindings in Al, Cu, Mo and W, eight of them in smaller cells, r²SCAN in VASP differed by 0.012 eV (2%) on average, and by at most 0.035 eV (9%). On 27 in Al, Nb and Ta it differed by 0.029 eV (4%) on average, and most for Fe, whose moments differed too: by 0.12 eV (14%) in Ta, and by 0.23 eV in Nb, where our DFT code found no binding. In 58 tests of r²SCAN, PBEsol and RPBE on small cells, these settings gave forces within 0.5% of those at 600 eV with the default cores.", "binding_energy_eV": {"PBEsol": 0.49, "r²SCAN": 0.58, "RPBE": 0.48}, "agreement": "All find attraction. They span 0.10 eV, or 19% of their mean size.", "by_place": {"about": "PBEsol's binding at each unlike place that it relaxed, on the relaxations' mesh, plus the finer meshes' change of the best place's binding. So the other rows can be 0.1 eV off.", "columns": ["x from the core's middle (Å)", "y", "the clean site's volume (% over the crystal's)", "nearest atoms", "binding (eV)"], "rows": [[1.3, 1.0, 24.5, "8 W at 2.56–3.14 Å", 0.49], [-1.3, 1.2, 22.4, "10 W at 2.63–3.27 Å", 0.36], [16.0, -0.6, -0.1, "14 W at 2.73–3.17 Å", -0.03, "between the dislocations"], [0.7, -1.3, -5.7, "11 W at 2.63–3.20 Å", -0.54]]}, "structures_in_PBEsol": {"about": "Of the main states. Atoms are given in Å from the guest, with z along the line, and at the core y normal to {011}. The crystal's nearest neighbours are 2.73 Å apart. A Löwdin charge depends on its basis, and suits only a comparison of the two places.", "clean_core": {"atoms_unlike_the_crystal's_by_common_neighbour_analysis_in_4.46_ang_of_line": {"other": 10}}, "at_the_core": {"ang_from_the_core's_middle": 1.7, "side": "away from the extra half-plane (stretched)", "clean_site's_Voronoi_volume_percent_over_the_crystal's": 24.5, "nearest_atoms": "8 W at 2.56–3.14 Å", "ang_off_its_site": 0.15, "host_atoms_that_moved_over_0.3_bonds": 0, "Lowdin_charge_e": 0.14, "moment_added_to_the_cell_muB": 0.0, "atoms": ["Nb 0.00 0.00 0.00", "W -0.56 -2.50 0.00", "W 1.41 2.23 0.00", "W 1.81 0.11 2.25", "W 1.81 0.11 -2.25", "W -2.21 2.15 0.00", "W -0.47 2.09 2.23", "W -0.47 2.09 -2.23", "W 2.29 -2.15 0.00", "W 0.83 -2.27 2.23", "W 0.83 -2.27 -2.23", "W 3.41 0.19 0.00", "W -2.79 0.19 2.24", "W -2.79 0.19 -2.25", "W -1.92 -2.27 -2.23", "W -1.92 -2.27 2.23", "W -3.33 -2.10 0.00"]}, "in_the_perfect_crystal": {"nearest_atoms": "14 W at 2.74–3.16 Å", "ang_off_its_site": 0.0, "host_atoms_that_moved_over_0.3_bonds": 0, "Lowdin_charge_e": 0.08, "moment_added_to_the_cell_muB": 0.0, "atoms": ["Nb 0.00 0.00 0.00", "W 1.58 2.24 0.00", "W 1.58 0.00 2.24", "W -1.58 0.00 -2.24", "W 1.58 0.00 -2.24", "W -1.59 -2.24 0.00", "W -1.59 0.00 2.24", "W -1.59 2.24 0.00", "W 1.59 -2.24 0.00", "W 0.00 2.24 -2.23", "W 0.00 2.24 2.24", "W 0.00 -2.24 2.23", "W 0.00 -2.24 -2.24", "W 3.16 0.00 0.00", "W -3.16 0.00 0.00"]}}, "run_times": ["PBEsol relaxation of the host alone in the dipole's cell, with a search for lower electronic states, in our DFT code (588 atoms): 131 s on one H200.", "a search of a defect's sites and shapes, with the learned potential PET-MAD, 2 runs (252 to 588 atoms): 76 to 263 s each on 16 vCPUs (AMD EPYC).", "PBEsol relaxation of the defect in the dipole's cell, with a search for lower electronic states, in our DFT code, 2 runs (588 atoms): 139 to 145 s each on one H100.", "PBEsol relaxation of the defect in the dipole's cell, with a search for lower electronic states, in our DFT code, 2 runs (588 atoms): 120 to 142 s each on one H200.", "PBEsol single point of the host alone in the dipole's cell, on a finer mesh, in our DFT code (588 atoms): 66 s on one H200.", "PBEsol single point of the defect in the dipole's cell, on a finer mesh, in our DFT code (588 atoms): 66 s on one H100.", "r²SCAN single point of the defect in the dipole's cell, with a search for lower electronic states, in our DFT code (588 atoms): 213 s on one H200.", "r²SCAN single point of the host alone in the dipole's cell, with a search for lower electronic states, in our DFT code (588 atoms): 182 s on one H200.", "RPBE single point of the defect in the dipole's cell, with a search for lower electronic states, in our DFT code (588 atoms): 112 s on one H200.", "RPBE single point of the host alone in the dipole's cell, with a search for lower electronic states, in our DFT code (588 atoms): 100 s on one H200.", "PBEsol relaxation of the host alone in the perfect supercell, with a search for lower electronic states, in our DFT code (252 atoms): 553 s on 16 vCPUs (AMD EPYC).", "PBEsol relaxation of the defect in the perfect supercell, with a search for lower electronic states, in our DFT code (252 atoms): 621 s on 16 vCPUs (AMD EPYC).", "PBEsol single point of the host alone in the perfect supercell, on a finer mesh, in our DFT code (252 atoms): 38 s on one H200.", "PBEsol single point of the defect in the perfect supercell, on a finer mesh, in our DFT code (252 atoms): 31 s on one H200.", "r²SCAN single point of the defect in the perfect supercell, with a search for lower electronic states, in our DFT code (252 atoms): 942 s on 16 vCPUs (AMD EPYC).", "r²SCAN single point of the host alone in the perfect supercell, with a search for lower electronic states, in our DFT code (252 atoms): 1,137 s on 16 vCPUs (AMD EPYC).", "RPBE single point of the defect in the perfect supercell, with a search for lower electronic states, in our DFT code (252 atoms): 617 s on 16 vCPUs (AMD EPYC).", "RPBE single point of the host alone in the perfect supercell, with a search for lower electronic states, in our DFT code (252 atoms): 642 s on 16 vCPUs (AMD EPYC)."]}